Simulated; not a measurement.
{"property": "how strain changes a point defect's energies", "host": "zircon-type HfSiO4", "formula": "HfSiO4", "defect": "Al on a site of Si paired with Al on a site of Si", "symbol": "Al_Si–Al_Si", "method": "Plane-wave PAW DFT, in a supercell of 180 sites with one k-point away from Γ, Gaussian smearing of 0.01 eV and no symmetry, at 0 K and without vibrations, dispersion or spin–orbit coupling. Each charge starts from its own lowest site, structure and spin, which a search of many sites, rebonded shapes and random moves had found in r²SCAN and HSE06, without strain and with an older build. HSE06 relaxed the atoms to 0.005 eV/Å without strain, and to 0.01 at each strain of the series. DD-r²SCAN and r²SCAN each moved the atoms again, without strain. Each method has its own lattice and elastic constants, and its cutoff's middle is 510 eV in HSE06, 570 eV in DD-r²SCAN and 570 eV in r²SCAN. DD-r²SCAN is a dielectric-dependent global hybrid on r²SCAN, whose 26.9% of exact exchange is the inverse of r²SCAN's optical permittivity. Each relaxed cell was searched for lower electronic states. A strained one starts from the unstrained structure and magnetic order, so another form may come lower under strain. Dipoles come from the stress less the perfect supercell's, averaged over the defect's own symmetry. Charged formation energies have Kumagai and Oba's correction, with r²SCAN's static permittivity and its slope in the strain. Their dipoles take the band edge's own slope, in place of the program's estimated offset.", "known_error": "Against measurements, and as a share of their mean size, HSE06 missed the volumes of 12 dopants in Si, Ge, GaAs and diamond by 20% on average, the pressure shifts of 16 levels in Si, Ge, GaAs and InP by 19%, and the traceless dipoles of 6 defects in Si and diamond by 26%, with every clear sign right. Most of those levels' shifts are largely the band's own. No other host was checked, and so no oxide or nitride.", "definitions": "Strain and stress are positive in tension. The conventional cell's a lies along x and its b in the plane of x and y, and tensors are listed as xx, yy, zz, yz, xz and xy. The elastic dipole is minus the formation energy's slope in the strain, with the atoms' chemical potentials fixed. The relaxation volume is that energy's slope in the pressure, where 1 Å³ is 6.24 meV/GPa. It's the crystal's change of volume at a fixed number of sites. An atom's listed neighbours are only its nearest, and may leave out bonds that are over about a tenth longer. A charged defect's values depend on where its electrons go, and have the Fermi level tied to the valence band's top unless they name the conduction band. Where a strain splits either edge, dipoles and slopes take its mean, while the series takes the highest valence state and the lowest conduction one. Under biaxial strain the crystal is a film on the named plane with a free face, and under uniaxial stress a bar along the named direction with free sides, both by linear elasticity. Slopes are for the printed orientation under each equivalent plane or direction. The series takes at each sign the one that lowers the energy most, as if the defect could turn. Each charge is oriented and turned by itself, so the difference of two charges' printed slopes needn't be a level's. The values hold only for the printed form and its copies under the host's symmetry. Any form on an unlike site or along an unlike bond wasn't strained, though it can lie close in energy and have slopes of the other sign.", "notes": ["At the charge -2: In the search this pair lay above its separated parts at every Fermi level, so it isn't bound, and would last only while they can't move.", "By the search it can also take the charge +1 and +2, at which it wasn't strained."], "host_crystal": {"space_group": "I4_1/amd", "a_b_c_Å": {"HSE06": [6.591, 6.591, 5.958], "DD-r²SCAN": [6.552, 6.552, 5.937], "r²SCAN": [6.581, 6.581, 5.971]}, "volume_per_atom_Å3": {"HSE06": 10.78, "DD-r²SCAN": 10.62, "r²SCAN": 10.78}, "bulk_modulus_GPa": {"HSE06": 231, "DD-r²SCAN": 248, "r²SCAN": 235}, "elastic_constants_in_HSE06_GPa": {"C11": 438, "C12": 66, "C13": 155, "C33": 507, "C44": 116, "C66": 53}, "band_gap_eV": {"HSE06": 7.24, "DD-r²SCAN": 8.67, "r²SCAN": 5.99}, "gap_under_pressure_meV_per_GPa": {"HSE06": 24.6, "DD-r²SCAN": 24.3, "r²SCAN": 24.8}, "dipole_to_add_per_unit_charge_for_the_conduction_band_in_HSE06_eV": [5.8, 5.8, 5.3, 0.0, 0.0, 0.0]}, "states": [{"charge": 0, "net_spin_μB": 0, "structure_in_HSE06": {"point_group_within_0.1_Å": "1", "in_words": "One Al has 4 O at 1.70 to 1.86 Å, and lies 0.19 Å from a site of Si, which in the perfect crystal has 4 neighbours at a mean 1.62 Å. One Al has 4 O at 1.69 to 1.86 Å, and lies on a site of Si, which in the perfect crystal has 4 neighbours at a mean 1.62 Å. The host's other largest moves are O by 0.88 Å and O by 0.61 Å.", "nearest_atoms_Å": ["Al 0.13 1.60 -0.71", "Al -0.13 -1.60 0.71", "O 1.34 1.72 0.46", "O -1.24 -1.80 -0.56", "O -0.03 -0.40 1.91", "O -1.19 1.57 0.36", "O 0.09 -2.91 1.79", "O 0.06 2.66 -2.05", "O 0.57 -0.08 -1.38", "O 1.16 -1.09 -0.53"]}, "Bader_charges_and_volumes_in_HSE06": "Al +2.56 e and 3.5 Å³; Al +2.56 e and 3.5 Å³; the perfect host's Hf +2.85 e and 9.4 Å³; the perfect host's O -1.54 e and 13.1 Å³; the perfect host's Si +3.30 e and 2.8 Å³", "elastic_dipole_eV": {"HSE06": [10.8, 7.1, 24.3, 1.0, 1.7, 2.6], "DD-r²SCAN": [10.9, 7.3, 24.8, 1.1, 1.8, 2.7], "r²SCAN": [10.7, 7.2, 23.7, 1.1, 1.6, 2.6]}, "relaxation_volume_Å3": {"HSE06": 8.5, "DD-r²SCAN": 8.2, "r²SCAN": 8.4}, "slopes_of_the_formation_energy": {"meV_per_%_of_biaxial_strain": {"(0 0 1)": {"HSE06": -30, "DD-r²SCAN": -30, "r²SCAN": -31}}, "meV_per_%_of_strain_under_uniaxial_stress": {"[1 0 0]": {"HSE06": -34, "DD-r²SCAN": -33, "r²SCAN": -33}, "[0 1 0]": {"HSE06": 5, "DD-r²SCAN": 5, "r²SCAN": 4}}}}, {"charge": -2, "net_spin_μB": 0, "structure_in_HSE06": {"point_group_within_0.1_Å": "2/m", "in_words": "One Al has 4 O at 1.72 to 1.73 Å, and lies on a site of Si, which in the perfect crystal has 4 neighbours at a mean 1.62 Å. A second has the same distances.", "nearest_atoms_Å": ["Al 0.00 1.64 -0.74", "Al 0.00 -1.64 0.74", "O 1.26 1.64 0.44", "O 0.00 -2.91 1.92", "O -1.26 -1.64 -0.44", "O 0.00 2.91 -1.92", "O 0.00 0.41 -1.94", "O 0.00 -0.41 1.94", "O 1.26 -1.64 -0.44", "O -1.26 1.64 0.44"]}, "Bader_charges_and_volumes_in_HSE06": "Al +2.56 e and 3.4 Å³; Al +2.56 e and 3.4 Å³", "elastic_dipole_eV": {"HSE06": [12.4, 12.3, 27.4, -0.1, 0.0, 0.0], "DD-r²SCAN": [12.9, 12.8, 28.1, -0.1, 0.0, 0.0], "r²SCAN": [12.5, 12.4, 27.0, -0.1, 0.0, 0.0]}, "relaxation_volume_Å3": {"HSE06": 10.8, "DD-r²SCAN": 10.6, "r²SCAN": 10.8}, "relaxation_volume_with_the_Fermi_level_at_the_conduction_band_Å3": {"HSE06": 2.9, "DD-r²SCAN": 2.8, "r²SCAN": 2.8}, "slopes_of_the_formation_energy": {"meV_per_%_of_biaxial_strain": {"(0 0 1)": {"HSE06": -80, "DD-r²SCAN": -86, "r²SCAN": -81}}, "meV_per_%_of_strain_under_uniaxial_stress": {"[1 0 0]": {"HSE06": -39, "DD-r²SCAN": -41, "r²SCAN": -39}, "[0 1 0]": {"HSE06": -38, "DD-r²SCAN": -40, "r²SCAN": -38}}}}], "levels": [{"transition": "(0/-2)", "above_the_valence_band_eV": {"HSE06": 1.2, "DD-r²SCAN": 1.83, "r²SCAN": 0.29}, "growth_of_its_distance_from_the_valence_band_meV_per_GPa": {"HSE06": 7, "DD-r²SCAN": 7, "r²SCAN": 7}, "growth_of_its_distance_from_the_conduction_band_meV_per_GPa": {"HSE06": 17, "DD-r²SCAN": 17, "r²SCAN": 17}}], "agreement_of_the_methods": "Each of the defect's volumes and slopes has 3 methods. Of the 10 that aren't close to zero, they agree on every sign, and their range is a median 4% of the largest size. They agree on the order of the charges' volumes.", "series_in_HSE06": {"hydrostatic_pressure": {"volume_change_%": [-1.5, 0.0, 1.5], "pressure_GPa": [3.61, 0.0, -3.33], "band_gap_eV": [7.323, 7.238, 7.152], "charge_0": {"change_in_formation_energy_meV": [181, 0, -187], "mean_distance_from_Al_to_its_4_nearest_O_Å": [1.734, 1.742, 1.749]}, "charge_-2": {"change_in_formation_energy_meV": [237, 0, -239], "mean_distance_from_Al_to_its_4_nearest_O_Å": [1.716, 1.725, 1.733]}, "(0/-2)_above_the_valence_band_eV": [1.231, 1.203, 1.177]}, "biaxial_strain_on_(0 0 1)": {"strain_%": [-2.0, -1.0, 0.0, 1.0, 2.0], "stress_GPa": [-9.11, -4.33, 0.0, 3.88, 7.31], "volume_change_per_unit_strain": 1.39, "band_gap_eV": [7.374, 7.32, 7.238, 7.15, 7.062], "rise_of_the_valence_top_beyond_its_mean_slope_meV": [-2, 1, 0, 5, 11], "charge_0": {"change_in_formation_energy_meV": [53, 29, 0, -31, -63], "mean_distance_from_Al_to_its_4_nearest_O_Å": [1.732, 1.737, 1.742, 1.745, 1.748]}, "charge_-2": {"change_in_formation_energy_meV": [188, 85, 0, -90, -175], "mean_distance_from_Al_to_its_4_nearest_O_Å": [1.715, 1.72, 1.725, 1.729, 1.732]}, "(0/-2)_above_the_valence_band_eV": [1.271, 1.232, 1.203, 1.174, 1.148]}, "uniaxial_stress_along_[1 0 0]_unless_another_is_named": {"strain_%": [-1.0, 0.0, 1.0], "stress_GPa": [-4.05, 0.0, 3.74], "volume_change_per_unit_strain": 0.66, "band_gap_eV": [7.277, 7.238, 7.197], "charge_0": {"direction": ["[0 1 0]", null, "[1 0 0]"], "change_in_formation_energy_meV": [-8, 0, -38], "mean_distance_from_Al_to_its_4_nearest_O_Å": [1.739, 1.742, 1.743]}, "charge_-2": {"direction": ["[0 1 0]", null, "[1 0 0]"], "change_in_formation_energy_meV": [39, 0, -43], "mean_distance_from_Al_to_its_4_nearest_O_Å": [1.722, 1.725, 1.727]}, "(0/-2)_above_the_valence_band_eV": [1.227, 1.203, 1.201]}}, "run_times": ["HSE06 relaxation and search for lower states of the perfect supercell, in the DFT code (180 atoms): 38 s on one H200.", "HSE06 relaxation and search for lower states, in the DFT code, 2 runs (180 atoms): 43 to 44 s each on one H100.", "HSE06 relaxations and searches for lower states under strain of the perfect supercell, in the DFT code, 4 runs (180 atoms): 69 to 143 s each on one H200.", "HSE06 relaxations and searches for lower states under strain, in the DFT code, 2 runs (180 atoms): 366 to 375 s each on one H100.", "DD-r²SCAN relaxation and search for lower states of the perfect supercell, in the DFT code (180 atoms): 55 s on one H200.", "DD-r²SCAN relaxation and search for lower states, in the DFT code, 2 runs (180 atoms): 68 to 69 s each on one H100.", "r²SCAN relaxation and search for lower states of the perfect supercell, in the DFT code (180 atoms): 201 s on 16 vCPUs (AMD EPYC).", "r²SCAN relaxation and search for lower states, in the DFT code, 2 runs (180 atoms): 261 to 287 s each on 16 vCPUs (AMD EPYC 9755, Intel Xeon 6975P-C)."]}